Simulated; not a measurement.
{"material": "F-43m BAs(100) on I4/mmm Ba₂SnO₄(001)", "family": "junctions of semiconductors and insulators", "design": {"substrate": "Ba2SnO4", "film": "BAs", "fit": 1}, "method": "One abrupt interface between two stoichiometric slabs in vacuum, at 0 K, with the film strained to the substrate. Indices are on the axes of each space group's standard setting. Each crystal was relaxed beforehand in r²SCAN+rVV10 in VASP. The learned potential PET-MAD ranked its faces and endings, and with D3 chose the arrangement, and but for magnetic metals and some other magnets set the film's thinning and inner displacements and each slab's far face, which DFT holds as they are. r²SCAN+rVV10 in our DFT code (PAW, 480 eV, dipole correction) relaxed up to 6 Å on each side of the interface, and the same atoms of each slab alone, for up to three pairs of endings. The values are those of the pair with the highest work of separation less the cost of its two cuts, which is the potential's less what the bare slabs gain in DFT. Band edges are those of the unstrained bulk crystals in HSE06, plus any spin–orbit shift from r²SCAN in VASP, lined up by the atoms' potentials in each slab's middle, and followed to the interface along any field there.", "check_against_measurements": {"summary": "The valence offsets were compared with published measurements on 103 pairs, whatever face was measured, and the conduction offsets on 40, many of them derived from measured gaps. They were 0.91 and 0.93 eV off (root mean square). Half of the valence offsets were within 0.38 eV, but 19 missed by over 1 eV, and the worst by 3.9 eV. Sorted afterwards, those with a face that is said to be made neutral by a partly filled plane, or with a warning of a field, did no better than predicting no change, and those with a gap of over 6 eV were about 1.2 eV off. The work and the dipole are unchecked. About a fifth of the library was added after this comparison: most of its magnets, ordered alloys and semimetals, every crystal of over 24 atoms, and those with Pr, Nd or a noble gas.", "properties": {"valence offset": {"bar": "missed, with a mean error in a change of 0.92 eV, against a bar of 0.35 and 1.76 for predicting no change", "least_change_taken_as_resolved": "0.95 eV"}, "conduction offset": {"bar": "missed, with a mean error in a change of 0.70 eV, against a bar of 0.35 and 1.42 for predicting no change", "least_change_taken_as_resolved": "0.95 eV"}}}, "known_limit": "Our DFT code often warns that a k-mesh, which is shifted off Γ, lacks the crystal's symmetry. For 107 bulk crystals with that warning, the HSE06 gaps were within 0.1 eV of VASP's. Its effect on the slabs is untested.", "warnings": ["Nothing tests how far the two crystals would react in time, or whether this interface could be grown. Other faces, endings or oxygen contents can give very different values."], "caution": "Some of these results are doubtful; see the notes after them.", "substrate": {"formula": "Ba2SnO4", "space_group": "I4/mmm", "lattice_lengths_A": [4.144, 4.144, 13.277], "face": "(001)", "cells_in_the_ending": 1, "outer_planes_before_relaxing": "BaO, SnO₂ at 2.1 Å", "on_the_relaxed_bare_face": "each element's outermost atom lies at a depth of 0.0 Å for O, 0.1 Å for Ba and 2.0 Å for Sn", "hse06_gap_eV": 4.42, "r2scan_rvv10_gap_without_spin_orbit_coupling_eV": 3.47, "spin_orbit_coupling_included": true, "bare_ionisation_energy_eV": 4.86, "bare_electron_affinity_eV": 0.44}, "film": {"formula": "BAs", "space_group": "F-43m", "lattice_lengths_A": [4.78, 4.78, 4.78], "face": "(100)", "cells_in_the_ending": 4, "outer_planes_before_relaxing": "B₂, As₄ at 1.2 Å, B₄ at 2.4 Å", "on_the_relaxed_bare_face": "each element's outermost atom lies at a depth of 0.0 Å for B and 0.7 Å for As", "note": "The lattice lengths are the unstrained crystal's, and the bare levels the strained film's.", "hse06_gap_eV": 1.75, "r2scan_rvv10_gap_without_spin_orbit_coupling_eV": 1.34, "spin_orbit_coupling_included": true, "bare_ionisation_energy_eV": 4.93, "bare_electron_affinity_eV": 3.18}, "fit": "8 cells of BAs(100) on 5 of Ba₂SnO₄(001), with [001] along [2-10], in 85.9 Å² and 265 atoms; the film is strained by −3.1% and −3.1% in the plane and +1.7% along its normal", "values": {"valence_offset_eV": 3.89, "conduction_offset_eV": 1.22, "work_of_separation_J_per_m2": 1.25, "shortest_distance_across_A": 1.37, "interface_dipole_eV": 3.96, "alignment": "staggered (type II), with the lower conduction edge in Ba₂SnO₄ and the higher valence edge in BAs"}, "standard_errors": {}, "definitions": {"valence_offset_eV": "The film's valence edge less the substrate's.", "conduction_offset_eV": "The film's conduction edge less the substrate's.", "work_of_separation_J_per_m2": "The energy to part the interface into two relaxed slabs, with the film still strained.", "shortest_distance_across_A": "The shortest distance between an atom of the substrate and one of the film.", "interface_dipole_eV": "How far joining raises the film's levels against the substrate's, from where a common vacuum level puts them."}, "search": ["the learned potential PET-MAD, with D3's dispersion, relaxed 32 placings of 2 pairs of endings, and has a work of separation of 1.43 J/m² for this one", "Ba₂SnO₄ ends, before relaxing and in one cell of its face, in BaO, SnO₂ at 2.1 Å", "BAs(100) is made neutral by a partly filled outer plane, and ends, before relaxing and in 4 cells of its face, in B₂, As₄ at 1.2 Å, B₄ at 2.4 Å"], "other_endings": ["in the same DFT with BAs ending in As₂, B₄ at 1.2 Å, As₄ at 2.4 Å, which ranks 0.41 J/m² behind: valence offset +0.75 eV, conduction offset −1.92 eV, dipole +1.26 eV and work of separation 0.36 J/m², with a bare ionisation energy of 5.37 eV for BAs and As–O nearest across (its joined cell's furthest atom, of B, moved 0.93 Å; less sure, for a field in a slab, next to no gap in the joined cell and states deep in a bare slab's gap)"], "bonding": "shortest distance across 1.37 Å (B–O, the film's atom first); contacts within 1.17 times their covalent radii and 0.7 Å of both atoms' shortest: B–O 2.3 per nm² at 1.37–1.38 Å, B–Ba 2.3 per nm² at 2.86–2.87 Å, As–Ba 8.2 per nm² at 3.25–3.78 Å", "structure": {"cell_A": [[4.144, 8.288, 0.0], [-8.288, 4.144, 0.0], [0.0, 0.0, 57.6]], "symbols": "O Ba Sn O O Ba O O Ba Sn O O Ba O O Ba Sn O O Ba O O Ba Sn O O Ba O O Ba Sn O O Ba O O Ba Sn O O Ba O O Ba Sn O O Ba O O Ba Sn O O Ba O O Ba Sn O O Ba O O Ba Sn O O Ba O O Ba Sn O O Ba O O Ba Sn O O Ba O O Ba Sn O O Ba O O Ba Sn O O Ba O O Ba Sn O O Ba O B B As As As As B B B B As As As As B B B B As As As As B B B B As As As As B B B B As As As As B B B B As As As As B B B B As As As As B B B B As As As As B B B B As As As As B B B B As As As As B B B B As As As As B B B B As As As As B B B B As As As As B B B B As As As As B B B B As As As As B B B B As As As As B B B B As As As As B B B B As As As As B B B B As As As As B B B B As As As As B B", "substrate_atoms": 105, "positions_from_the_learned_potential_A": [[-4.15, 4.15, 6.99], [-2.07, 6.22, 7.09], [-4.15, 4.14, 9.03], [-2.07, 4.14, 9.03], [-4.15, 6.22, 9.03], [-2.08, 6.22, 10.98], [-4.14, 4.15, 11.1], [-2.07, 6.22, 13.6], [-4.14, 4.14, 13.72], [-2.07, 6.22, 15.67], [-4.14, 6.22, 15.67], [-2.07, 4.14, 15.67], [-0.0, 8.29, 17.61], [-2.07, 6.22, 17.74], [-4.14, 4.14, 20.24], [-2.07, 6.18, 20.33], [-4.14, 4.14, 22.28], [-2.06, 4.15, 22.23], [-4.12, 6.27, 22.37], [-2.14, 5.94, 24.51], [0.28, 8.54, 24.88], [-4.15, 8.29, 6.99], [-2.07, 10.36, 7.09], [-4.15, 8.29, 9.03], [-2.07, 8.29, 9.03], [-4.15, 10.36, 9.03], [-2.08, 10.36, 10.98], [-4.14, 8.29, 11.1], [-2.07, 10.36, 13.6], [-4.14, 8.29, 13.72], [-2.07, 10.36, 15.67], [-4.14, 10.36, 15.67], [-2.07, 8.29, 15.67], [-4.14, 4.14, 17.61], [-2.07, 10.36, 17.74], [-3.99, 8.34, 20.26], [-2.07, 10.39, 20.34], [-4.09, 8.29, 22.27], [-2.07, 8.29, 22.77], [-4.13, 10.28, 22.56], [-1.99, 10.63, 24.52], [-4.14, 4.14, 24.28], [-0.0, 0.0, 6.99], [-6.22, 6.22, 7.09], [4.14, 8.29, 9.03], [-6.22, 4.14, 9.03], [-0.0, 2.07, 9.03], [-6.22, 6.22, 10.98], [-0.0, 0.0, 11.1], [-6.22, 6.22, 13.6], [-8.29, 4.14, 13.72], [-6.22, 6.22, 15.67], [0.0, 2.07, 15.67], [-6.22, 4.14, 15.67], [-4.14, 8.29, 17.61], [-6.22, 6.22, 17.74], [-4.22, 12.29, 20.27], [-6.21, 6.21, 20.35], [4.11, 8.25, 22.31], [-6.22, 4.13, 22.23], [0.0, 2.07, 22.14], [-6.35, 6.11, 24.2], [-4.42, 8.06, 24.86], [-0.0, 4.15, 6.99], [2.07, 6.22, 7.09], [-0.0, 4.14, 9.03], [2.07, 4.14, 9.03], [-0.0, 6.22, 9.03], [2.07, 6.22, 10.98], [-0.0, 4.15, 11.1], [2.07, 6.22, 13.6], [0.0, 4.14, 13.72], [2.07, 6.22, 15.67], [0.0, 6.22, 15.67], [-6.22, 8.29, 15.67], [4.14, 8.29, 17.61], [2.07, 6.22, 17.74], [0.08, 4.29, 20.27], [2.07, 6.21, 20.36], [0.04, 4.18, 22.31], [-6.14, 8.3, 22.36], [-0.0, 6.29, 22.56], [2.07, 6.22, 24.52], [0.03, 0.06, 24.3], [-0.0, 8.29, 6.99], [-2.07, 2.07, 7.09], [-0.0, 8.29, 9.03], [2.07, 8.29, 9.03], [-4.15, 2.07, 9.03], [-2.08, 2.07, 10.98], [-0.0, 8.29, 11.1], [-2.07, 2.07, 13.6], [0.0, 8.29, 13.72], [-2.07, 2.07, 15.67], [-4.14, 2.07, 15.67], [2.07, 8.29, 15.67], [-0.0, 4.14, 17.61], [-2.07, 2.07, 17.74], [-0.14, 8.24, 20.25], [-2.07, 2.07, 20.34], [-0.05, 8.29, 22.27], [2.0, 8.27, 22.37], [-0.02, 10.31, 22.36], [-1.94, 2.18, 24.2], [-0.02, 4.09, 24.3], [-1.53, 1.52, 50.46], [-0.49, 8.78, 50.61], [1.04, 9.26, 49.5], [0.06, 2.03, 49.5], [1.81, 6.07, 49.71], [-2.77, 11.45, 49.71], [-7.65, 4.52, 48.34], [1.58, 7.6, 48.34], [-0.47, 3.69, 48.34], [-3.67, 2.63, 48.34], [3.15, 8.21, 47.17], [0.03, 7.22, 47.09], [-2.05, 3.1, 47.18], [-1.0, 10.3, 47.09], [-5.66, 3.58, 45.9], [-2.56, 4.61, 45.92], [-0.48, 8.76, 45.89], [-1.52, 1.51, 45.96], [-1.0, 5.13, 44.71], [-4.11, 4.1, 44.71], [0.03, 2.03, 44.71], [1.07, 9.28, 44.71], [-3.59, 2.54, 43.49], [-0.49, 3.58, 43.49], [1.59, 7.72, 43.49], [-7.74, 4.62, 43.49], [-1.0, 10.31, 42.28], [-2.04, 3.06, 42.28], [0.03, 7.21, 42.28], [3.14, 8.24, 42.28], [-1.52, 1.51, 41.06], [-0.49, 8.76, 41.06], [-2.56, 4.62, 41.06], [-5.67, 3.58, 41.06], [1.07, 9.28, 39.85], [0.03, 2.03, 39.85], [-4.11, 4.1, 39.85], [-1.0, 5.13, 39.85], [-7.74, 4.62, 38.63], [1.59, 7.72, 38.63], [-0.49, 3.58, 38.63], [-3.59, 2.54, 38.63], [3.14, 8.24, 37.41], [0.03, 7.21, 37.41], [-2.04, 3.06, 37.41], [-1.0, 10.31, 37.41], [-5.67, 3.58, 36.2], [-2.56, 4.62, 36.2], [-0.49, 8.76, 36.2], [-1.52, 1.51, 36.2], [-1.0, 5.13, 34.98], [-4.11, 4.1, 34.98], [0.03, 2.03, 34.98], [1.07, 9.28, 34.98], [-3.59, 2.54, 33.77], [-0.49, 3.58, 33.77], [1.59, 7.72, 33.77], [-7.74, 4.62, 33.77], [-1.0, 10.31, 32.55], [-2.04, 3.06, 32.55], [0.03, 7.21, 32.55], [3.14, 8.24, 32.55], [-1.49, 1.52, 31.36], [-0.46, 8.77, 31.37], [-2.56, 4.61, 31.32], [-5.67, 3.58, 31.32], [1.11, 9.3, 30.18], [0.03, 2.03, 30.07], [-4.11, 4.09, 30.1], [-1.02, 5.12, 30.07], [-7.72, 4.65, 28.81], [1.62, 7.76, 28.95], [-0.51, 3.56, 28.83], [-3.58, 2.52, 28.92], [3.23, 7.99, 27.62], [-0.04, 7.56, 27.79], [-2.1, 3.07, 27.57], [-0.91, 10.01, 27.74], [-6.11, 7.12, 26.99], [-2.12, 1.13, 26.99], [-3.6, 7.74, 50.46], [-6.71, 6.71, 50.61], [-5.18, 7.19, 49.5], [-2.01, 8.25, 49.5], [-4.41, 4.0, 49.71], [-0.7, 5.24, 49.71], [-1.44, 6.6, 48.34], [-4.64, 5.53, 48.34], [-2.54, 9.91, 48.34], [-5.74, 8.84, 48.34], [-3.06, 6.14, 47.17], [-6.19, 5.15, 47.09], [-4.12, 9.31, 47.18], [1.08, 4.08, 47.09], [0.55, 5.65, 45.9], [-4.63, 10.83, 45.92], [-6.7, 6.69, 45.89], [-3.59, 7.72, 45.96], [-3.08, 11.35, 44.71], [2.1, 6.17, 44.71], [-2.04, 8.24, 44.71], [-5.15, 7.21, 44.71], [-5.67, 8.76, 43.49], [-2.56, 9.8, 43.49], [-4.63, 5.65, 43.49], [-1.52, 6.69, 43.49], [1.07, 4.1, 42.28], [-4.11, 9.28, 42.28], [-6.18, 5.13, 42.28], [-3.08, 6.17, 42.28], [-3.59, 7.72, 41.06], [-6.7, 6.69, 41.06], [-4.63, 10.83, 41.06], [0.55, 5.65, 41.06], [-5.15, 7.21, 39.85], [-2.04, 8.24, 39.85], [2.1, 6.17, 39.85], [-3.08, 11.35, 39.85], [-1.52, 6.69, 38.63], [-4.63, 5.65, 38.63], [-2.56, 9.8, 38.63], [-5.67, 8.76, 38.63], [-3.08, 6.17, 37.41], [-6.18, 5.13, 37.41], [-4.11, 9.28, 37.41], [1.07, 4.1, 37.41], [0.55, 5.65, 36.2], [-4.63, 10.83, 36.2], [-6.7, 6.69, 36.2], [-3.59, 7.72, 36.2], [-3.08, 11.35, 34.98], [2.1, 6.17, 34.98], [-2.04, 8.24, 34.98], [-5.15, 7.21, 34.98], [-5.67, 8.76, 33.77], [-2.56, 9.8, 33.77], [-4.63, 5.65, 33.77], [-1.52, 6.69, 33.77], [1.07, 4.1, 32.55], [-4.11, 9.28, 32.55], [-6.18, 5.13, 32.55], [-3.08, 6.17, 32.55], [-3.62, 7.71, 31.37], [-6.73, 6.67, 31.36], [-4.62, 10.84, 31.32], [0.54, 5.64, 31.32], [-5.19, 7.17, 30.18], [-2.04, 8.24, 30.22], [2.11, 6.17, 30.13], [-3.07, 11.37, 30.06], [-1.55, 6.74, 28.95], [-4.63, 5.67, 28.92], [-2.52, 9.74, 28.94], [-5.69, 8.71, 28.96], [-3.16, 6.47, 27.74], [-6.12, 5.17, 27.56], [-4.03, 8.9, 27.8], [0.96, 4.38, 27.63], [0.65, 8.71, 26.12], [-4.78, 7.87, 26.1]], "relaxed_positions_A": [[-4.15, 4.15, 6.99], [-2.07, 6.22, 7.09], [-4.15, 4.14, 9.03], [-2.07, 4.14, 9.03], [-4.15, 6.22, 9.03], [-2.08, 6.22, 10.98], [-4.14, 4.15, 11.1], [-2.07, 6.22, 13.6], [-4.14, 4.14, 13.72], [-2.07, 6.22, 15.67], [-4.14, 6.22, 15.67], [-2.07, 4.14, 15.67], [0.0, 8.29, 17.61], [-2.07, 6.22, 17.74], [-4.14, 4.14, 20.2], [-2.05, 6.21, 20.37], [-4.14, 4.14, 22.25], [-2.06, 4.15, 22.18], [-4.12, 6.25, 22.28], [-2.1, 5.95, 24.48], [0.11, 8.62, 24.75], [-4.15, 8.29, 6.99], [-2.07, 10.36, 7.09], [-4.15, 8.29, 9.03], [-2.07, 8.29, 9.03], [-4.15, 10.36, 9.03], [-2.08, 10.36, 10.98], [-4.14, 8.29, 11.1], [-2.07, 10.36, 13.6], [-4.14, 8.29, 13.72], [-2.07, 10.36, 15.67], [-4.14, 10.36, 15.67], [-2.07, 8.29, 15.67], [-4.14, 4.14, 17.61], [-2.07, 10.36, 17.74], [-4.02, 8.33, 20.26], [-2.09, 10.36, 20.38], [-4.1, 8.27, 22.31], [-2.07, 8.28, 22.65], [-4.15, 10.27, 22.53], [-2.03, 10.63, 24.5], [-4.14, 4.14, 24.23], [-0.0, 0.0, 6.99], [-6.22, 6.22, 7.09], [4.14, 8.29, 9.03], [-6.22, 4.14, 9.03], [-0.0, 2.07, 9.03], [-6.22, 6.22, 10.98], [-0.0, 0.0, 11.1], [-6.22, 6.22, 13.6], [-8.29, 4.14, 13.72], [-6.22, 6.22, 15.67], [0.0, 2.07, 15.67], [-6.22, 4.14, 15.67], [-4.14, 8.29, 17.61], [-6.22, 6.22, 17.74], [-4.22, 12.27, 20.24], [-6.2, 6.22, 20.37], [4.11, 8.25, 22.29], [-6.23, 4.14, 22.19], [0.0, 2.07, 22.1], [-6.34, 6.12, 24.21], [-4.22, 7.91, 24.75], [-0.0, 4.15, 6.99], [2.07, 6.22, 7.09], [-0.0, 4.14, 9.03], [2.07, 4.14, 9.03], [-0.0, 6.22, 9.03], [2.07, 6.22, 10.98], [-0.0, 4.15, 11.1], [2.07, 6.22, 13.6], [0.0, 4.14, 13.72], [2.07, 6.22, 15.67], [0.0, 6.22, 15.67], [-6.22, 8.29, 15.67], [4.14, 8.29, 17.61], [2.07, 6.22, 17.74], [0.09, 4.29, 20.24], [2.08, 6.21, 20.41], [0.04, 4.17, 22.28], [-6.14, 8.28, 22.34], [0.02, 6.29, 22.52], [2.08, 6.22, 24.58], [0.01, 0.06, 24.26], [-0.0, 8.29, 6.99], [-2.07, 2.07, 7.09], [-0.0, 8.29, 9.03], [2.07, 8.29, 9.03], [-4.15, 2.07, 9.03], [-2.08, 2.07, 10.98], [-0.0, 8.29, 11.1], [-2.07, 2.07, 13.6], [0.0, 8.29, 13.72], [-2.07, 2.07, 15.67], [-4.14, 2.07, 15.67], [2.07, 8.29, 15.67], [0.0, 4.14, 17.61], [-2.07, 2.07, 17.74], [-0.12, 8.24, 20.26], [-2.09, 2.06, 20.36], [-0.04, 8.3, 22.31], [2.01, 8.28, 22.34], [-0.02, 10.32, 22.28], [-1.96, 2.17, 24.2], [-0.02, 4.07, 24.26], [-1.52, 1.52, 50.29], [-0.49, 8.78, 50.44], [1.04, 9.27, 49.33], [0.07, 2.04, 49.33], [1.81, 6.07, 49.54], [-2.77, 11.45, 49.54], [-7.65, 4.53, 48.17], [1.58, 7.61, 48.17], [-0.47, 3.7, 48.17], [-3.67, 2.63, 48.17], [3.16, 8.21, 47.01], [0.03, 7.23, 46.92], [-2.05, 3.1, 47.01], [-0.99, 10.3, 46.92], [-5.66, 3.58, 45.73], [-2.55, 4.62, 45.75], [-0.48, 8.76, 45.72], [-1.52, 1.51, 45.8], [-1.0, 5.14, 44.54], [-4.11, 4.1, 44.54], [0.04, 2.03, 44.54], [1.07, 9.28, 44.54], [-3.59, 2.55, 43.32], [-0.48, 3.58, 43.32], [1.59, 7.73, 43.32], [-7.73, 4.62, 43.32], [-1.0, 10.32, 42.11], [-2.04, 3.06, 42.11], [0.04, 7.21, 42.11], [3.14, 8.24, 42.11], [-1.52, 1.51, 40.89], [-0.48, 8.76, 40.89], [-2.55, 4.62, 40.89], [-5.66, 3.58, 40.89], [1.07, 9.28, 39.68], [0.04, 2.03, 39.68], [-4.11, 4.1, 39.68], [-1.0, 5.14, 39.68], [-7.73, 4.62, 38.46], [1.59, 7.73, 38.46], [-0.48, 3.58, 38.46], [-3.59, 2.55, 38.46], [3.14, 8.24, 37.25], [0.04, 7.21, 37.25], [-2.04, 3.06, 37.25], [-1.0, 10.32, 37.25], [-5.66, 3.58, 36.03], [-2.55, 4.62, 36.03], [-0.48, 8.76, 36.03], [-1.52, 1.51, 36.03], [-1.0, 5.14, 34.81], [-4.11, 4.1, 34.81], [0.04, 2.03, 34.81], [1.07, 9.28, 34.81], [-3.59, 2.55, 33.6], [-0.48, 3.58, 33.6], [1.59, 7.73, 33.6], [-7.73, 4.62, 33.6], [-1.0, 10.32, 32.38], [-2.04, 3.06, 32.38], [0.04, 7.21, 32.38], [3.14, 8.24, 32.38], [-1.5, 1.52, 31.18], [-0.47, 8.77, 31.19], [-2.55, 4.62, 31.15], [-5.66, 3.58, 31.15], [1.09, 9.29, 30.0], [0.03, 2.03, 29.93], [-4.11, 4.1, 29.94], [-1.02, 5.13, 29.9], [-7.73, 4.66, 28.67], [1.59, 7.73, 28.79], [-0.5, 3.55, 28.67], [-3.59, 2.53, 28.74], [3.19, 8.06, 27.49], [0.03, 7.32, 27.56], [-2.09, 3.12, 27.43], [-0.9, 10.12, 27.52], [-5.97, 7.06, 26.88], [-2.26, 1.15, 26.87], [-3.6, 7.74, 50.29], [-6.71, 6.71, 50.44], [-5.17, 7.2, 49.33], [-2.01, 8.25, 49.33], [-4.4, 4.0, 49.54], [-0.7, 5.24, 49.54], [-1.44, 6.6, 48.17], [-4.63, 5.53, 48.17], [-2.54, 9.91, 48.17], [-5.74, 8.85, 48.17], [-3.06, 6.14, 47.01], [-6.18, 5.15, 46.92], [-4.12, 9.32, 47.01], [1.08, 4.09, 46.92], [0.55, 5.65, 45.73], [-4.63, 10.83, 45.75], [-6.7, 6.69, 45.72], [-3.59, 7.73, 45.8], [-3.07, 11.35, 44.54], [2.11, 6.17, 44.54], [-2.04, 8.24, 44.54], [-5.14, 7.21, 44.54], [-5.66, 8.76, 43.32], [-2.55, 9.8, 43.32], [-4.63, 5.65, 43.32], [-1.52, 6.69, 43.32], [1.07, 4.1, 42.11], [-4.11, 9.28, 42.11], [-6.18, 5.14, 42.11], [-3.07, 6.17, 42.11], [-3.59, 7.73, 40.89], [-6.7, 6.69, 40.89], [-4.63, 10.83, 40.89], [0.55, 5.65, 40.89], [-5.14, 7.21, 39.68], [-2.04, 8.24, 39.68], [2.11, 6.17, 39.68], [-3.07, 11.35, 39.68], [-1.52, 6.69, 38.46], [-4.63, 5.65, 38.46], [-2.55, 9.8, 38.46], [-5.66, 8.76, 38.46], [-3.07, 6.17, 37.25], [-6.18, 5.14, 37.25], [-4.11, 9.28, 37.25], [1.07, 4.1, 37.25], [0.55, 5.65, 36.03], [-4.63, 10.83, 36.03], [-6.7, 6.69, 36.03], [-3.59, 7.73, 36.03], [-3.07, 11.35, 34.81], [2.11, 6.17, 34.81], [-2.04, 8.24, 34.81], [-5.14, 7.21, 34.81], [-5.66, 8.76, 33.6], [-2.55, 9.8, 33.6], [-4.63, 5.65, 33.6], [-1.52, 6.69, 33.6], [1.07, 4.1, 32.38], [-4.11, 9.28, 32.38], [-6.18, 5.14, 32.38], [-3.07, 6.17, 32.38], [-3.6, 7.72, 31.19], [-6.72, 6.68, 31.18], [-4.61, 10.84, 31.16], [0.53, 5.65, 31.16], [-5.17, 7.2, 30.0], [-2.04, 8.25, 30.0], [2.1, 6.17, 29.99], [-3.05, 11.36, 29.9], [-1.56, 6.75, 28.71], [-4.63, 5.68, 28.74], [-2.51, 9.75, 28.71], [-5.66, 8.76, 28.79], [-3.17, 6.38, 27.51], [-6.13, 5.09, 27.43], [-4.1, 9.17, 27.56], [1.02, 4.29, 27.49], [0.44, 8.81, 26.08], [-4.55, 7.71, 26.07]], "largest_force_eV_per_A": 0.079}, "notes_on_the_results": {"warnings": ["Alone, the slab of BAs has states deep in its gap, as a face that isn't fully reconstructed does. Its bare levels, the dipole and the work may therefore be far from a real surface's, and so may the line-up where the crystals hardly bond.", "The joined cell has next to no gap in r²SCAN, so the offsets depend on how the states there are filled."]}, "run_times": ["structure search with the learned potential PET-MAD and D3 (265 atoms): 861 s on 16 vCPUs (AMD EPYC).", "r²SCAN+rVV10 potentials and edges of a bulk crystal in our DFT code, 2 runs (2 to 7 atoms): 4 to 5 s each on 16 vCPUs (AMD EPYC).", "HSE06 band edges of a bulk crystal in our DFT code, 2 runs (2 to 7 atoms): 8 s each on 16 vCPUs (Intel Xeon).", "r²SCAN+rVV10 relaxation of a slab in our DFT code (265 atoms): 9,512 s on 16 vCPUs (Intel Xeon).", "r²SCAN+rVV10 relaxation of a slab in our DFT code, 5 runs (105 to 265 atoms): 54 to 2,512 s each on 16 vCPUs (AMD EPYC, Intel Xeon).", "r²SCAN+rVV10 single point of a slab in our DFT code, 5 runs (105 to 265 atoms): 19 to 411 s each on 16 vCPUs (AMD EPYC, Intel Xeon)."]}